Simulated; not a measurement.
{"material": "R-3c Ga₂O₃(0001) on F-43m AlSb(111)B", "family": "junctions of semiconductors and insulators", "design": {"substrate": "AlSb", "film": "Ga2O3 R-3c", "fit": 1}, "method": "One abrupt interface between two stoichiometric slabs in vacuum, at 0 K, with the film strained to the substrate. Indices are on the axes of each space group's standard setting. Each crystal was relaxed beforehand in r²SCAN+rVV10 in VASP. The learned potential PET-MAD ranked its faces and endings, and with D3 chose the arrangement, and but for magnetic metals and some other magnets set the film's thinning and inner displacements and each slab's far face, which DFT holds as they are. r²SCAN+rVV10 in our DFT code (PAW, 480 eV, dipole correction) relaxed up to 6 Å on each side of the interface, and the same atoms of each slab alone, for up to three pairs of endings. The values are those of the pair with the highest work of separation less the cost of its two cuts, which is the potential's less what the bare slabs gain in DFT. Band edges are those of the unstrained bulk crystals in HSE06, plus any spin–orbit shift from r²SCAN in VASP, lined up by the atoms' potentials in each slab's middle, and followed to the interface along any field there.", "check_against_measurements": {"summary": "The valence offsets were compared with published measurements on 103 pairs, whatever face was measured, and the conduction offsets on 40, many of them derived from measured gaps. They were 0.91 and 0.93 eV off (root mean square). Half of the valence offsets were within 0.38 eV, but 19 missed by over 1 eV, and the worst by 3.9 eV. Sorted afterwards, those with a face that is said to be made neutral by a partly filled plane, or with a warning of a field, did no better than predicting no change, and those with a gap of over 6 eV were about 1.2 eV off. The work and the dipole are unchecked. About a fifth of the library was added after this comparison: most of its magnets, ordered alloys and semimetals, every crystal of over 24 atoms, and those with Pr, Nd or a noble gas.", "properties": {"valence offset": {"bar": "missed, with a mean error in a change of 0.92 eV, against a bar of 0.35 and 1.76 for predicting no change", "least_change_taken_as_resolved": "0.95 eV"}, "conduction offset": {"bar": "missed, with a mean error in a change of 0.70 eV, against a bar of 0.35 and 1.42 for predicting no change", "least_change_taken_as_resolved": "0.95 eV"}}}, "known_limit": "Our DFT code often warns that a k-mesh, which is shifted off Γ, lacks the crystal's symmetry. For 107 bulk crystals with that warning, the HSE06 gaps were within 0.1 eV of VASP's. Its effect on the slabs is untested.", "warnings": ["Nothing tests how far the two crystals would react in time, or whether this interface could be grown. Other faces, endings or oxygen contents can give very different values."], "caution": "Some of these results are doubtful; see the notes after them.", "substrate": {"formula": "AlSb", "space_group": "F-43m", "lattice_lengths_A": [6.165, 6.165, 6.165], "face": "(111)B", "cells_in_the_ending": 4, "outer_planes_before_relaxing": "Al, Sb₄ at 2.7 Å", "on_the_relaxed_bare_face": "each element's outermost atom lies at a depth of 0.0 Å for Al and 0.8 Å for Sb", "hse06_gap_eV": 1.55, "r2scan_rvv10_gap_without_spin_orbit_coupling_eV": 1.45, "spin_orbit_coupling_included": true, "bare_ionisation_energy_eV": 4.82, "bare_electron_affinity_eV": 3.27}, "film": {"formula": "Ga2O3", "space_group": "R-3c", "lattice_lengths_A": [4.985, 4.985, 13.421], "face": "(0001)", "cells_in_the_ending": 1, "outer_planes_before_relaxing": "Ga, O₃ at 0.8 Å, Ga at 1.6 Å, Ga at 2.2 Å", "on_the_relaxed_bare_face": "each element's outermost atom lies at a depth of 0.0 Å for Ga and 0.1 Å for O", "note": "The lattice lengths are the unstrained crystal's, and the bare levels the strained film's.", "hse06_gap_eV": 4.63, "r2scan_rvv10_gap_without_spin_orbit_coupling_eV": 3.53, "spin_orbit_coupling_included": true, "bare_ionisation_energy_eV": 8.05, "bare_electron_affinity_eV": 3.41}, "fit": "3 cells of Ga₂O₃(0001) on 4 of AlSb(111)B, with [1-100] along [10-1], in 65.8 Å² and 176 atoms; the film is strained by +1.0% and +1.0% in the plane and −0.6% along its normal", "values": {"valence_offset_eV": -3.74, "conduction_offset_eV": -0.66, "work_of_separation_J_per_m2": 1.88, "shortest_distance_across_A": 1.77, "interface_dipole_eV": -0.51, "alignment": "staggered (type II), with the lower conduction edge in Ga₂O₃ and the higher valence edge in AlSb"}, "standard_errors": {}, "definitions": {"valence_offset_eV": "The film's valence edge less the substrate's.", "conduction_offset_eV": "The film's conduction edge less the substrate's.", "work_of_separation_J_per_m2": "The energy to part the interface into two relaxed slabs, with the film still strained.", "shortest_distance_across_A": "The shortest distance between an atom of the substrate and one of the film.", "interface_dipole_eV": "How far joining raises the film's levels against the substrate's, from where a common vacuum level puts them."}, "search": ["the learned potential PET-MAD, with D3's dispersion, relaxed 32 placings of 2 pairs of endings, and has a work of separation of 1.89 J/m² for this one", "AlSb(111)B is made neutral by a partly filled outer plane, and ends, before relaxing and in 4 cells of its face, in Al, Sb₄ at 2.7 Å", "Ga₂O₃ ends, before relaxing and in one cell of its face, in Ga, O₃ at 0.8 Å, Ga at 1.6 Å, Ga at 2.2 Å"], "other_endings": [], "bonding": "shortest distance across 1.77 Å (O–Al, the film's atom first); contacts within 1.17 times their covalent radii and 0.7 Å of both atoms' shortest: O–Al 4.6 per nm² at 1.77 Å, Ga–Sb 4.6 per nm² at 2.67 Å", "structure": {"cell_A": [[8.719, 0.0, 0.0], [4.359, 7.551, 0.0], [0.0, 0.0, 53.76]], "symbols": "Al Al Al Sb Sb Sb Sb Al Al Al Al Sb Sb Sb Sb Al Al Al Al Sb Sb Sb Sb Al Al Al Al Sb Sb Sb Sb Al Al Al Al Sb Sb Sb Sb Al Al Al Al Sb Sb Sb Sb Al Al Al Al Sb Sb Sb Sb Al Ga O O O Ga Ga O O O Ga Ga O O O Ga Ga O O O Ga Ga O O O Ga Ga O O O Ga Ga O O O Ga Ga O O O Ga Ga O O O Ga Ga O O O Ga Ga O O O Ga Ga O O O Ga Ga O O O Ga Ga O O O Ga Ga O O O Ga Ga O O O Ga Ga O O O Ga Ga O O O Ga Ga O O O Ga Ga O O O Ga Ga O O O Ga Ga O O O Ga Ga O O O Ga Ga O O O Ga", "substrate_atoms": 56, "positions_from_the_learned_potential_A": [[10.74, 6.19, 6.72], [8.72, 2.7, 6.71], [6.7, 6.19, 6.71], [4.36, 7.54, 6.8], [2.45, 3.62, 6.67], [4.37, 0.29, 6.67], [6.29, 3.62, 6.67], [0.01, 0.01, 9.51], [2.19, 3.78, 9.36], [4.37, 0.0, 9.36], [6.55, 3.78, 9.36], [2.21, 1.27, 10.32], [4.37, 5.02, 10.32], [6.53, 1.27, 10.32], [8.73, 5.04, 10.3], [2.18, 1.26, 12.98], [4.36, 5.03, 12.98], [6.54, 1.26, 12.98], [8.72, 5.03, 12.98], [4.36, 2.52, 13.87], [6.54, 6.29, 13.87], [8.72, 2.52, 13.87], [10.9, 6.29, 13.87], [4.36, 2.52, 16.54], [6.54, 6.29, 16.54], [8.72, 2.52, 16.54], [10.9, 6.29, 16.54], [6.54, 3.78, 17.42], [8.72, 7.55, 17.42], [10.9, 3.78, 17.42], [0.0, 0.0, 17.42], [6.54, 3.78, 20.09], [8.72, 7.55, 20.09], [10.9, 3.78, 20.09], [0.0, 0.0, 20.09], [8.72, 5.03, 20.98], [6.54, 1.26, 20.98], [4.36, 5.03, 20.98], [2.18, 1.26, 20.98], [8.72, 5.03, 23.65], [6.54, 1.26, 23.65], [4.36, 5.03, 23.65], [2.18, 1.26, 23.65], [10.9, 6.29, 24.53], [8.75, 2.53, 24.54], [6.51, 6.31, 24.54], [4.36, 2.48, 24.54], [10.89, 6.29, 27.21], [8.82, 2.62, 27.22], [6.39, 6.34, 27.22], [4.39, 2.37, 27.22], [8.58, 0.16, 28.14], [2.38, 3.81, 28.14], [8.64, 7.35, 28.14], [6.53, 3.78, 27.86], [6.53, 3.77, 30.48], [7.99, 6.29, 47.09], [6.42, 7.12, 46.98], [8.05, 4.51, 46.98], [9.49, 2.2, 46.98], [2.17, 1.25, 46.11], [5.08, 6.29, 45.75], [0.83, 0.47, 44.76], [3.52, 0.48, 44.76], [2.17, 2.81, 44.76], [7.98, 6.29, 43.91], [2.17, 1.26, 43.34], [9.31, 7.05, 42.52], [6.66, 7.05, 42.52], [7.99, 4.76, 42.52], [5.08, 6.29, 41.71], [7.99, 6.29, 41.11], [3.76, 0.49, 40.3], [6.4, 5.53, 40.3], [0.72, 0.27, 40.3], [2.17, 1.26, 39.49], [5.08, 6.29, 38.89], [3.5, 2.02, 38.07], [9.57, 2.02, 38.07], [6.53, 7.28, 38.07], [7.99, 6.29, 37.26], [2.17, 1.26, 36.66], [6.61, 5.44, 35.7], [9.28, 5.54, 35.85], [3.61, 0.25, 35.84], [5.02, 6.32, 34.98], [8.03, 6.37, 34.37], [6.41, 7.02, 33.58], [8.11, 4.58, 33.57], [9.41, 2.25, 33.58], [2.17, 1.26, 32.57], [5.19, 6.19, 32.15], [0.85, 0.37, 31.46], [3.6, 0.55, 31.46], [2.07, 2.84, 31.46], [8.18, 6.49, 30.67], [3.63, 3.77, 47.09], [10.78, 4.6, 46.98], [3.69, 2.0, 46.98], [9.49, 7.23, 46.98], [10.89, 6.29, 46.11], [9.44, 3.77, 45.75], [9.55, 5.51, 44.76], [3.52, 5.51, 44.76], [6.53, 0.29, 44.76], [3.63, 3.77, 43.91], [10.89, 6.29, 43.34], [4.95, 4.54, 42.52], [11.02, 4.54, 42.52], [3.63, 2.24, 42.52], [9.44, 3.77, 41.71], [3.63, 3.77, 41.11], [3.76, 5.52, 40.3], [2.04, 3.01, 40.3], [9.44, 5.3, 40.3], [10.89, 6.29, 39.49], [9.44, 3.77, 38.89], [12.21, 7.05, 38.07], [9.57, 7.05, 38.07], [10.89, 4.76, 38.07], [3.63, 3.77, 37.26], [10.89, 6.29, 36.66], [2.33, 3.0, 35.84], [5.06, 3.01, 35.7], [3.63, 5.27, 35.85], [9.5, 3.81, 34.98], [3.53, 3.77, 34.37], [10.73, 4.58, 33.62], [3.78, 2.05, 33.58], [9.5, 7.28, 33.62], [10.89, 6.29, 32.53], [9.3, 3.72, 32.15], [9.51, 5.44, 31.37], [3.6, 5.52, 31.37], [6.48, 0.36, 31.37], [3.35, 3.84, 30.66], [7.99, 1.26, 47.09], [6.42, 2.09, 46.98], [12.41, 7.03, 46.98], [5.13, 4.71, 46.98], [6.53, 3.77, 46.11], [5.08, 1.25, 45.75], [5.19, 2.99, 44.76], [7.88, 3.0, 44.76], [6.53, 5.33, 44.76], [7.98, 1.26, 43.91], [6.53, 3.77, 43.34], [9.31, 2.02, 42.52], [6.66, 2.02, 42.52], [12.35, 7.28, 42.52], [5.08, 1.26, 41.71], [7.99, 1.26, 41.11], [8.12, 3.01, 40.3], [6.4, 0.49, 40.3], [5.08, 2.78, 40.3], [6.53, 3.77, 39.49], [5.08, 1.26, 38.89], [7.85, 4.54, 38.07], [5.21, 4.54, 38.07], [6.53, 2.24, 38.07], [7.99, 1.26, 37.26], [6.53, 3.77, 36.66], [6.69, 0.51, 35.85], [0.59, 0.51, 35.84], [7.93, 2.87, 35.7], [5.08, 1.19, 34.98], [8.04, 1.17, 34.37], [6.44, 2.01, 33.57], [12.45, 7.0, 33.62], [5.05, 4.73, 33.57], [6.53, 3.77, 34.01], [5.11, 1.4, 32.15], [5.04, 3.01, 31.04], [7.93, 2.86, 31.05], [6.62, 5.44, 31.04], [8.06, 0.99, 30.67]], "relaxed_positions_A": [[10.74, 6.19, 6.72], [8.72, 2.7, 6.71], [6.7, 6.19, 6.71], [4.36, 7.54, 6.8], [2.45, 3.62, 6.67], [4.37, 0.29, 6.67], [6.29, 3.62, 6.67], [0.01, 0.01, 9.51], [2.19, 3.78, 9.36], [4.37, 0.0, 9.36], [6.55, 3.78, 9.36], [2.21, 1.27, 10.32], [4.37, 5.02, 10.32], [6.53, 1.27, 10.32], [8.73, 5.04, 10.3], [2.18, 1.26, 12.98], [4.36, 5.03, 12.98], [6.54, 1.26, 12.98], [8.72, 5.03, 12.98], [4.36, 2.52, 13.87], [6.54, 6.29, 13.87], [8.72, 2.52, 13.87], [10.9, 6.29, 13.87], [4.36, 2.52, 16.54], [6.54, 6.29, 16.54], [8.72, 2.52, 16.54], [10.9, 6.29, 16.54], [6.54, 3.78, 17.42], [8.72, 7.55, 17.42], [10.9, 3.78, 17.42], [0.0, 0.0, 17.42], [6.54, 3.78, 20.09], [8.72, 7.55, 20.09], [10.9, 3.78, 20.09], [0.0, 0.0, 20.09], [8.72, 5.03, 20.98], [6.54, 1.26, 20.98], [4.36, 5.03, 20.98], [2.18, 1.26, 20.98], [8.72, 5.03, 23.65], [6.54, 1.26, 23.65], [4.36, 5.03, 23.65], [2.18, 1.26, 23.65], [10.9, 6.29, 24.54], [8.75, 2.54, 24.54], [6.51, 6.31, 24.54], [4.36, 2.48, 24.54], [10.91, 6.29, 27.21], [8.83, 2.63, 27.21], [6.39, 6.35, 27.21], [4.4, 2.36, 27.21], [8.58, 0.18, 28.16], [2.4, 3.8, 28.16], [8.64, 7.34, 28.15], [6.54, 3.79, 27.89], [6.54, 3.78, 30.5], [7.99, 6.29, 47.09], [6.42, 7.12, 46.97], [8.05, 4.52, 46.97], [9.5, 2.2, 46.97], [2.18, 1.26, 46.1], [5.08, 6.29, 45.74], [0.83, 0.48, 44.75], [3.52, 0.48, 44.75], [2.17, 2.81, 44.75], [7.99, 6.29, 43.9], [2.18, 1.26, 43.33], [9.31, 7.05, 42.52], [6.67, 7.05, 42.52], [7.99, 4.76, 42.52], [5.08, 6.29, 41.7], [7.99, 6.29, 41.11], [3.76, 0.49, 40.29], [6.41, 5.53, 40.29], [0.72, 0.27, 40.29], [2.18, 1.26, 39.48], [5.08, 6.29, 38.88], [3.5, 2.02, 38.07], [9.57, 2.02, 38.07], [6.54, 7.28, 38.07], [7.99, 6.29, 37.26], [2.18, 1.26, 36.66], [6.62, 5.46, 35.75], [9.29, 5.53, 35.87], [3.62, 0.25, 35.86], [5.03, 6.32, 35.0], [8.04, 6.38, 34.37], [6.41, 7.02, 33.61], [8.11, 4.58, 33.61], [9.41, 2.26, 33.61], [2.18, 1.26, 32.58], [5.19, 6.2, 32.16], [0.85, 0.39, 31.5], [3.6, 0.54, 31.5], [2.09, 2.85, 31.5], [8.18, 6.5, 30.65], [3.63, 3.77, 47.09], [10.78, 4.61, 46.97], [3.69, 2.0, 46.97], [9.5, 7.23, 46.97], [10.89, 6.29, 46.1], [9.44, 3.77, 45.74], [9.55, 5.51, 44.75], [3.52, 5.52, 44.75], [6.53, 0.29, 44.75], [3.63, 3.77, 43.9], [10.89, 6.29, 43.33], [4.95, 4.54, 42.52], [11.03, 4.54, 42.52], [3.63, 2.25, 42.52], [9.44, 3.77, 41.7], [3.63, 3.77, 41.11], [3.76, 5.53, 40.29], [2.05, 3.01, 40.29], [9.44, 5.3, 40.29], [10.9, 6.29, 39.48], [9.44, 3.77, 38.88], [12.22, 7.05, 38.07], [9.57, 7.05, 38.07], [10.9, 4.76, 38.07], [3.63, 3.77, 37.26], [10.9, 6.29, 36.66], [2.33, 3.0, 35.86], [5.04, 3.01, 35.75], [3.64, 5.28, 35.87], [9.5, 3.81, 34.99], [3.53, 3.77, 34.37], [10.73, 4.59, 33.65], [3.79, 2.04, 33.61], [9.51, 7.29, 33.65], [10.9, 6.29, 32.55], [9.31, 3.73, 32.16], [9.51, 5.45, 31.41], [3.6, 5.51, 31.42], [6.51, 0.36, 31.41], [3.36, 3.84, 30.65], [7.99, 1.26, 47.09], [6.42, 2.09, 46.97], [12.41, 7.03, 46.97], [5.14, 4.71, 46.97], [6.54, 3.77, 46.1], [5.08, 1.26, 45.74], [5.19, 2.99, 44.75], [7.88, 3.0, 44.75], [6.53, 5.33, 44.75], [7.99, 1.26, 43.9], [6.54, 3.77, 43.33], [9.31, 2.02, 42.52], [6.67, 2.02, 42.52], [12.35, 7.28, 42.52], [5.08, 1.26, 41.7], [7.99, 1.26, 41.11], [8.12, 3.01, 40.29], [6.41, 0.49, 40.29], [5.08, 2.79, 40.29], [6.54, 3.77, 39.48], [5.08, 1.26, 38.88], [7.86, 4.54, 38.07], [5.21, 4.54, 38.07], [6.54, 2.25, 38.07], [7.99, 1.26, 37.26], [6.54, 3.77, 36.66], [6.69, 0.51, 35.87], [0.59, 0.51, 35.86], [7.95, 2.86, 35.75], [5.08, 1.19, 35.0], [8.04, 1.17, 34.37], [6.45, 2.0, 33.61], [12.45, 7.0, 33.65], [5.05, 4.74, 33.61], [6.54, 3.77, 33.95], [5.11, 1.39, 32.16], [5.06, 3.02, 31.09], [7.93, 2.87, 31.09], [6.63, 5.44, 31.09], [8.07, 0.99, 30.65]], "largest_force_eV_per_A": 0.031}, "notes_on_the_results": {"warnings": ["Alone, the slab of AlSb has states deep in its gap, as a face that isn't fully reconstructed does. Its bare levels, the dipole and the work may therefore be far from a real surface's, and so may the line-up where the crystals hardly bond.", "Alone, the slab of AlSb has rearranged, moving an atom of Al by 3.0 Å. Its bare levels are that slab's, and the work is measured against it."]}, "run_times": ["structure search with the learned potential PET-MAD and D3 (176 atoms): 578 s on 16 vCPUs (Intel Xeon).", "r²SCAN+rVV10 potentials and edges of a bulk crystal in our DFT code, 2 runs (2 to 10 atoms): 5 to 8 s each on 16 vCPUs (AMD EPYC).", "HSE06 band edges of a bulk crystal in our DFT code, 2 runs (2 to 10 atoms): 7 to 15 s each on 16 vCPUs (AMD EPYC).", "r²SCAN+rVV10 relaxation of a slab in our DFT code, 3 runs (56 to 176 atoms): 32 to 327 s each on 16 vCPUs (AMD EPYC).", "r²SCAN+rVV10 single point of a slab in our DFT code, 3 runs (56 to 176 atoms): 56 to 433 s each on 16 vCPUs (AMD EPYC, Intel Xeon)."]}